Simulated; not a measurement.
{"material": "Imma MgB₇(001) on C2/m BaBiO₃(001)", "family": "junctions of semiconductors and insulators", "design": {"substrate": "BaBiO3", "film": "MgB7", "fit": 1}, "method": "One abrupt interface between two stoichiometric slabs in vacuum, at 0 K, with the film strained to the substrate. Indices are on the axes of each space group's standard setting. Each crystal was relaxed beforehand in r²SCAN+rVV10 in VASP. The learned potential PET-MAD ranked its faces and endings, and with D3 chose the arrangement, and but for magnetic metals and some other magnets set the film's thinning and inner displacements and each slab's far face, which DFT holds as they are. r²SCAN+rVV10 in our DFT code (PAW, 480 eV, dipole correction) relaxed up to 6 Å on each side of the interface, and the same atoms of each slab alone, for up to three pairs of endings. The values are those of the pair with the highest work of separation less the cost of its two cuts, which is the potential's less what the bare slabs gain in DFT. Band edges are those of the unstrained bulk crystals in HSE06, plus any spin–orbit shift from r²SCAN in VASP, lined up by the atoms' potentials in each slab's middle, and followed to the interface along any field there.", "check_against_measurements": {"summary": "The valence offsets were compared with published measurements on 103 pairs, whatever face was measured, and the conduction offsets on 40, many of them derived from measured gaps. They were 0.91 and 0.93 eV off (root mean square). Half of the valence offsets were within 0.38 eV, but 19 missed by over 1 eV, and the worst by 3.9 eV. Sorted afterwards, those with a face that is said to be made neutral by a partly filled plane, or with a warning of a field, did no better than predicting no change, and those with a gap of over 6 eV were about 1.2 eV off. The work and the dipole are unchecked. About a fifth of the library was added after this comparison: most of its magnets, ordered alloys and semimetals, every crystal of over 24 atoms, and those with Pr, Nd or a noble gas.", "properties": {"valence offset": {"bar": "missed, with a mean error in a change of 0.92 eV, against a bar of 0.35 and 1.76 for predicting no change", "least_change_taken_as_resolved": "0.95 eV"}, "conduction offset": {"bar": "missed, with a mean error in a change of 0.70 eV, against a bar of 0.35 and 1.42 for predicting no change", "least_change_taken_as_resolved": "0.95 eV"}}}, "known_limit": "Our DFT code often warns that a k-mesh, which is shifted off Γ, lacks the crystal's symmetry. For 107 bulk crystals with that warning, the HSE06 gaps were within 0.1 eV of VASP's. Its effect on the slabs is untested.", "warnings": ["Spin–orbit coupling may close or invert BaBiO₃'s gap, which these edges don't allow for, so they may be out by a few tenths of an eV.", "Only those faces of MgB₇ that have small cells were tried, so it may have one of lower energy.", "Nothing tests how far the two crystals would react in time, or whether this interface could be grown. Other faces, endings or oxygen contents can give very different values."], "caution": "Some of these results are doubtful; see the notes after them.", "substrate": {"formula": "BaBiO3", "space_group": "C2/m", "lattice_lengths_A": [10.615, 6.133, 6.196], "face": "(001)", "cells_in_the_ending": 2, "outer_planes_before_relaxing": "Bi, O₂ at 0.9 Å, Ba₂O₄ at 1.4 Å, Bi₂ at 2.5 Å", "on_the_relaxed_bare_face": "each element's outermost atom lies at a depth of 0.0 Å for Bi, 0.7 Å for O and 1.1 Å for Ba", "hse06_gap_eV": 0.59, "r2scan_rvv10_gap_without_spin_orbit_coupling_eV": 0.24, "spin_orbit_coupling_included": true, "bare_ionisation_energy_eV": 3.83, "bare_electron_affinity_eV": 3.25}, "film": {"formula": "MgB7", "space_group": "Imma", "lattice_lengths_A": [5.954, 10.416, 8.092], "face": "(001)", "cells_in_the_ending": 1, "outer_planes_before_relaxing": "Mg, B₆ at 0.7 Å, MgB₂ at 1.0 Å, B₆ at 1.7 Å (the cut goes through a plane of Mg₂, and leaves it partly filled, with Mg)", "on_the_relaxed_bare_face": "each element's outermost atom lies at a depth of 0.0 Å for Mg and 0.8 Å for B", "note": "The lattice lengths are the unstrained crystal's, and the bare levels the strained film's.", "hse06_gap_eV": 2.15, "r2scan_rvv10_gap_without_spin_orbit_coupling_eV": 1.67, "spin_orbit_coupling_included": false, "bare_ionisation_energy_eV": 5.71, "bare_electron_affinity_eV": 3.56}, "fit": "1 cell of MgB₇(001) on 2 of BaBiO₃(001), with [100] along [010], in 65.1 Å² and 228 atoms; the film is strained by +3.0% and +1.9% in the plane and −0.9% along its normal", "values": {"valence_offset_eV": 0.11, "conduction_offset_eV": 1.68, "work_of_separation_J_per_m2": 4.01, "shortest_distance_across_A": 1.41, "interface_dipole_eV": 1.99, "alignment": "between types I and II, as the two valence edges are nearly level"}, "standard_errors": {}, "definitions": {"valence_offset_eV": "The film's valence edge less the substrate's.", "conduction_offset_eV": "The film's conduction edge less the substrate's.", "work_of_separation_J_per_m2": "The energy to part the interface into two relaxed slabs, with the film still strained.", "shortest_distance_across_A": "The shortest distance between an atom of the substrate and one of the film.", "interface_dipole_eV": "How far joining raises the film's levels against the substrate's, from where a common vacuum level puts them."}, "search": ["the learned potential PET-MAD, with D3's dispersion, relaxed 32 placings, and has a work of separation of 3.74 J/m² for this one", "BaBiO₃(001) is made neutral by a partly filled outer plane, and ends, before relaxing and in 2 cells of its face, in Bi, O₂ at 0.9 Å, Ba₂O₄ at 1.4 Å, Bi₂ at 2.5 Å", "MgB₇ ends, before relaxing and in one cell of its face, in Mg, B₆ at 0.7 Å, MgB₂ at 1.0 Å, B₆ at 1.7 Å (the cut goes through a plane of Mg₂, and leaves it partly filled, with Mg)"], "other_endings": [], "bonding": "shortest distance across 1.41 Å (B–O, the film's atom first); contacts within 1.17 times their covalent radii and 0.7 Å of both atoms' shortest: B–O 6.1 per nm² at 1.41–1.44 Å, Mg–O 6.1 per nm² at 1.95–2.06 Å, B–Bi 3.1 per nm² at 2.56–2.59 Å, B–Ba 6.1 per nm² at 3.07–3.47 Å", "structure": {"cell_A": [[3.068, 5.31, 0.0], [-9.191, 5.31, 0.0], [0.0, 0.0, 56.0]], "symbols": "Bi O O Ba Ba O O O O Bi Bi O O O O Ba Ba O O Bi Bi O O Ba Ba O O O O Bi Bi O O O O Ba Ba O O Bi Bi O O Ba Ba O O O O Bi Bi O O O O Ba Ba O O Bi Bi O O Ba Ba O O O O Bi Bi O O O O Ba Ba O O Bi Bi O O Ba Ba O O O O Bi Bi O O O O Ba Ba O O Bi Mg B B B B B B Mg B B B B B B B B B B B B B B B B Mg B B B B B B Mg Mg B B B B B B Mg B B B B B B B B B B B B B B B B Mg B B B B B B Mg Mg B B B B B B Mg B B B B B B B B B B B B B B B B Mg B B B B B B Mg Mg B B B B B B Mg B B B B B B B B B B B B B B B B Mg B B B B B B Mg", "substrate_atoms": 100, "positions_from_the_learned_potential_A": [[-5.9, 6.88, 7.18], [-0.72, 0.74, 7.85], [-4.17, 5.95, 7.74], [-2.46, 8.42, 8.27], [-0.23, 3.38, 8.24], [-2.85, 3.33, 8.56], [-6.97, 5.79, 8.58], [-5.45, 8.48, 8.43], [-1.29, 5.94, 8.52], [-2.92, 5.17, 9.47], [-5.91, 10.45, 9.36], [-0.06, 1.66, 10.5], [-4.65, 4.53, 10.47], [-3.14, 7.02, 10.49], [1.5, 4.32, 10.21], [-5.92, 6.99, 10.77], [0.21, 6.84, 10.56], [-1.66, 4.42, 11.03], [-4.8, 9.72, 10.97], [-2.87, 8.74, 11.98], [0.15, 3.4, 11.93], [-7.21, 7.71, 12.91], [-1.08, 7.71, 12.91], [-2.92, 5.23, 13.27], [-9.05, 5.23, 13.27], [0.39, 5.14, 13.49], [-4.25, 7.71, 13.49], [-5.74, 5.14, 13.49], [-1.19, 2.4, 13.49], [-2.92, 1.69, 14.5], [-5.98, 7.0, 14.5], [-6.22, 8.85, 15.5], [-1.58, 6.28, 15.5], [-3.16, 3.54, 15.5], [-7.71, 6.28, 15.5], [-5.98, 3.45, 15.72], [0.15, 3.45, 15.72], [-1.68, 0.97, 16.08], [-4.75, 6.28, 16.08], [-2.94, 5.24, 17.02], [-9.07, 5.24, 17.02], [-4.19, 9.5, 17.97], [-1.13, 4.19, 17.97], [-2.96, 1.71, 18.32], [-6.02, 7.02, 18.32], [0.35, 1.62, 18.54], [-4.29, 4.2, 18.54], [-2.71, 6.93, 18.54], [1.84, 4.2, 18.54], [0.11, 3.48, 19.55], [-6.02, 3.48, 19.55], [-6.27, 5.34, 20.55], [-1.62, 2.76, 20.55], [-0.14, 5.34, 20.55], [-4.69, 8.07, 20.55], [-2.95, 5.25, 20.77], [-6.01, 10.56, 20.77], [1.34, 2.77, 21.13], [-4.79, 2.77, 21.13], [-2.98, 1.72, 22.07], [-6.04, 7.03, 22.07], [-4.23, 5.99, 23.02], [1.9, 5.99, 23.02], [0.06, 3.51, 23.37], [-6.07, 3.51, 23.37], [-5.82, 8.73, 23.59], [-1.27, 5.99, 23.59], [-2.76, 3.42, 23.59], [-7.4, 5.99, 23.59], [-6.06, 10.58, 24.6], [-3.0, 5.27, 24.6], [-3.24, 7.13, 25.6], [1.4, 4.56, 25.6], [-0.18, 1.82, 25.6], [-4.73, 4.56, 25.6], [-3.0, 1.73, 25.82], [-6.06, 7.04, 25.82], [-7.9, 4.56, 26.18], [-1.77, 4.56, 26.18], [-0.0, 3.46, 27.21], [-3.06, 8.71, 27.13], [-1.26, 7.72, 28.12], [-7.55, 7.59, 28.19], [-0.07, 0.07, 28.19], [-2.96, 5.1, 28.39], [-6.57, 4.94, 29.04], [-1.49, 2.26, 28.33], [0.31, 5.02, 29.02], [-4.56, 7.2, 28.26], [-6.1, 6.86, 29.63], [-0.07, 7.01, 29.72], [-1.98, 3.57, 31.19], [-7.63, 5.83, 32.35], [-5.98, 8.41, 32.41], [-2.3, 6.43, 30.55], [0.72, 3.62, 31.23], [-3.53, 8.85, 31.25], [-4.99, 5.75, 31.53], [1.56, 5.82, 32.25], [-3.0, 5.26, 32.15], [-0.08, 4.82, 48.82], [-2.28, 4.59, 48.24], [0.82, 2.79, 48.24], [-3.92, 4.58, 48.07], [-6.68, 8.09, 48.14], [-3.14, 6.04, 48.13], [-7.56, 6.68, 48.07], [-4.18, 8.33, 47.98], [1.53, 5.92, 47.6], [0.07, 6.77, 47.59], [-1.52, 5.92, 47.3], [0.01, 1.45, 47.35], [-3.04, 3.21, 47.35], [1.6, 4.12, 47.3], [-4.59, 5.86, 47.07], [-6.12, 6.74, 47.07], [-1.49, 4.1, 46.69], [0.01, 3.23, 46.7], [-4.52, 4.05, 46.55], [-6.17, 8.57, 46.52], [-2.98, 6.72, 46.52], [-7.71, 5.89, 46.55], [-4.77, 9.53, 46.01], [-2.84, 8.41, 46.01], [0.8, 6.34, 45.46], [-2.0, 5.47, 45.6], [0.5, 1.84, 45.61], [-2.95, 3.83, 45.61], [1.45, 3.48, 45.6], [-3.79, 5.41, 45.48], [-6.9, 7.2, 45.48], [-6.1, 5.0, 44.93], [-4.57, 7.67, 44.85], [-5.34, 9.85, 44.31], [-2.28, 8.08, 44.31], [2.04, 4.48, 44.22], [-3.54, 2.84, 44.22], [-0.06, 0.82, 44.21], [-1.44, 6.49, 44.22], [-0.74, 3.64, 44.03], [-4.37, 5.76, 43.8], [-6.32, 6.86, 43.8], [-7.7, 5.86, 43.25], [-2.98, 6.76, 43.25], [-6.15, 8.58, 43.25], [-4.54, 4.04, 43.26], [1.56, 5.87, 43.11], [0.01, 6.76, 43.12], [-4.59, 9.42, 42.68], [-3.04, 8.52, 42.68], [1.62, 4.1, 42.54], [-3.11, 3.21, 42.54], [0.06, 1.38, 42.54], [-1.55, 5.93, 42.54], [-1.73, 4.21, 41.99], [0.23, 3.1, 41.99], [-5.35, 6.29, 41.76], [-8.13, 5.47, 41.57], [-2.55, 7.15, 41.58], [-6.01, 9.14, 41.58], [-4.68, 3.48, 41.58], [2.32, 5.42, 41.48], [-0.75, 7.2, 41.47], [0.02, 4.98, 40.9], [-1.51, 2.33, 40.89], [-2.28, 4.55, 40.31], [0.79, 2.77, 40.3], [-4.09, 4.5, 40.21], [-6.6, 8.13, 40.21], [-3.14, 6.14, 40.2], [-7.55, 6.49, 40.21], [-3.8, 8.95, 40.02], [1.76, 5.76, 39.79], [-0.19, 6.86, 39.79], [-1.58, 5.86, 39.24], [0.08, 1.45, 39.24], [-3.09, 3.27, 39.24], [1.59, 4.04, 39.25], [-4.57, 5.87, 39.1], [-6.12, 6.76, 39.1], [-1.53, 4.1, 38.67], [0.03, 3.21, 38.67], [-4.51, 4.1, 38.53], [-6.17, 8.52, 38.53], [-3.0, 6.69, 38.53], [-7.68, 5.93, 38.53], [-4.79, 9.52, 37.98], [-2.83, 8.41, 37.98], [-2.06, 1.37, 37.74], [-2.03, 5.5, 37.59], [0.52, 1.82, 37.56], [-2.97, 3.84, 37.58], [1.49, 3.46, 37.59], [-3.82, 5.43, 37.47], [-6.88, 7.19, 37.45], [-6.13, 4.99, 36.82], [-4.59, 7.65, 36.81], [-5.35, 9.85, 36.28], [-2.27, 8.08, 36.29], [2.05, 4.45, 36.19], [-3.54, 2.83, 36.24], [-0.06, 0.83, 36.18], [-1.42, 6.5, 36.26], [-0.43, 4.1, 36.34], [-4.38, 5.74, 35.72], [-6.31, 6.86, 35.68], [-7.75, 5.88, 35.19], [-2.97, 6.71, 35.27], [-6.17, 8.58, 35.2], [-4.51, 4.05, 35.25], [1.55, 5.84, 35.16], [0.06, 6.71, 35.22], [-4.62, 9.42, 34.68], [-3.04, 8.51, 34.66], [1.53, 4.07, 34.52], [-3.03, 3.19, 34.57], [-0.03, 1.41, 34.51], [-1.47, 5.83, 34.6], [-1.47, 4.06, 34.32], [-0.04, 3.19, 34.27], [-5.99, 6.57, 33.09], [-8.29, 5.49, 33.52], [-2.36, 7.13, 33.71], [-6.08, 9.2, 33.56], [-4.58, 3.28, 33.7], [2.15, 5.44, 33.49], [-0.72, 7.15, 33.74], [-1.75, 2.35, 32.71]], "relaxed_positions_A": [[-5.9, 6.88, 7.18], [-0.72, 0.74, 7.85], [-4.17, 5.95, 7.74], [-2.46, 8.42, 8.27], [-0.23, 3.38, 8.24], [-2.85, 3.33, 8.56], [-6.97, 5.79, 8.58], [-5.45, 8.48, 8.43], [-1.29, 5.94, 8.52], [-2.92, 5.17, 9.47], [-5.91, 10.45, 9.36], [-0.06, 1.66, 10.5], [-4.65, 4.53, 10.47], [-3.14, 7.02, 10.49], [1.5, 4.32, 10.21], [-5.92, 6.99, 10.77], [0.21, 6.84, 10.56], [-1.66, 4.42, 11.03], [-4.8, 9.72, 10.97], [-2.87, 8.74, 11.98], [0.15, 3.4, 11.93], [-7.21, 7.71, 12.91], [-1.08, 7.71, 12.91], [-2.92, 5.23, 13.27], [-9.05, 5.23, 13.27], [0.39, 5.14, 13.49], [-4.25, 7.71, 13.49], [-5.74, 5.14, 13.49], [-1.19, 2.4, 13.49], [-2.92, 1.69, 14.5], [-5.98, 7.0, 14.5], [-6.22, 8.85, 15.5], [-1.58, 6.28, 15.5], [-3.16, 3.54, 15.5], [-7.71, 6.28, 15.5], [-5.98, 3.45, 15.72], [0.15, 3.45, 15.72], [-1.68, 0.97, 16.08], [-4.75, 6.28, 16.08], [-2.94, 5.24, 17.02], [-9.07, 5.24, 17.02], [-4.19, 9.5, 17.97], [-1.13, 4.19, 17.97], [-2.96, 1.71, 18.32], [-6.02, 7.02, 18.32], [0.35, 1.62, 18.54], [-4.29, 4.2, 18.54], [-2.71, 6.93, 18.54], [1.84, 4.2, 18.54], [0.11, 3.48, 19.55], [-6.02, 3.48, 19.55], [-6.27, 5.34, 20.55], [-1.62, 2.76, 20.55], [-0.14, 5.34, 20.55], [-4.69, 8.07, 20.55], [-2.95, 5.25, 20.77], [-6.01, 10.56, 20.77], [1.34, 2.77, 21.13], [-4.79, 2.77, 21.13], [-2.98, 1.72, 22.07], [-6.04, 7.03, 22.07], [-4.23, 5.99, 23.02], [1.9, 5.99, 23.02], [0.06, 3.51, 23.37], [-6.07, 3.51, 23.37], [-5.82, 8.73, 23.59], [-1.27, 5.99, 23.59], [-2.76, 3.42, 23.59], [-7.4, 5.99, 23.59], [-6.06, 10.58, 24.6], [-3.0, 5.27, 24.6], [-3.24, 7.13, 25.6], [1.4, 4.56, 25.6], [-0.18, 1.82, 25.6], [-4.73, 4.56, 25.6], [-3.0, 1.73, 25.82], [-6.06, 7.04, 25.82], [-7.9, 4.56, 26.18], [-1.77, 4.56, 26.18], [-0.07, 3.46, 27.22], [-3.09, 8.7, 27.16], [-1.19, 7.94, 28.08], [-7.39, 8.03, 28.89], [-0.21, -0.03, 28.2], [-2.93, 5.05, 28.4], [-6.78, 5.01, 29.02], [-1.49, 2.23, 28.27], [-0.03, 5.09, 28.81], [-4.65, 7.16, 28.11], [-5.96, 6.78, 29.69], [-0.19, 7.03, 29.71], [-2.08, 3.64, 31.05], [-7.61, 5.98, 32.38], [-6.01, 8.35, 32.52], [-2.37, 6.63, 30.37], [0.68, 3.55, 31.26], [-3.75, 8.94, 31.32], [-5.0, 4.76, 32.69], [1.52, 5.92, 32.1], [-2.73, 5.42, 32.15], [-0.29, 5.03, 48.83], [-2.49, 4.81, 48.25], [0.62, 3.01, 48.25], [-4.12, 4.8, 48.08], [-6.89, 8.31, 48.15], [-3.35, 6.26, 48.14], [-7.77, 6.9, 48.08], [-4.39, 8.55, 47.99], [1.33, 6.14, 47.61], [-0.14, 6.99, 47.61], [-1.73, 6.14, 47.32], [-0.2, 1.67, 47.37], [-3.24, 3.43, 47.37], [1.39, 4.34, 47.32], [-4.8, 6.08, 47.09], [-6.32, 6.96, 47.09], [-1.7, 4.32, 46.71], [-0.2, 3.45, 46.71], [-4.73, 4.27, 46.56], [-6.38, 8.79, 46.53], [-3.18, 6.94, 46.53], [-7.92, 6.11, 46.57], [-4.98, 9.75, 46.02], [-3.05, 8.63, 46.02], [0.59, 6.56, 45.47], [-2.21, 5.69, 45.61], [0.29, 2.06, 45.63], [-3.16, 4.05, 45.63], [1.24, 3.7, 45.61], [-4.0, 5.63, 45.5], [-7.11, 7.42, 45.5], [-6.31, 5.22, 44.94], [-4.78, 7.89, 44.86], [-5.55, 10.07, 44.33], [-2.49, 8.3, 44.32], [1.83, 4.7, 44.23], [-3.75, 3.06, 44.23], [-0.27, 1.04, 44.23], [-1.65, 6.7, 44.23], [-0.94, 3.86, 44.04], [-4.58, 5.98, 43.82], [-6.53, 7.08, 43.82], [-7.91, 6.08, 43.26], [-3.19, 6.98, 43.27], [-6.36, 8.8, 43.27], [-4.75, 4.26, 43.27], [1.35, 6.09, 43.13], [-0.2, 6.98, 43.13], [-4.8, 9.63, 42.69], [-3.24, 8.74, 42.7], [1.41, 4.32, 42.56], [-3.32, 3.43, 42.56], [-0.15, 1.6, 42.55], [-1.76, 6.15, 42.55], [-1.94, 4.43, 42.01], [0.03, 3.32, 42.0], [-5.55, 6.51, 41.77], [-8.34, 5.69, 41.58], [-2.76, 7.37, 41.59], [-6.22, 9.36, 41.59], [-4.88, 3.7, 41.59], [2.11, 5.64, 41.49], [-0.96, 7.42, 41.49], [-0.19, 5.2, 40.91], [-1.72, 2.55, 40.9], [-2.49, 4.77, 40.32], [0.58, 2.99, 40.32], [-4.29, 4.72, 40.22], [-6.81, 8.35, 40.22], [-3.35, 6.36, 40.22], [-7.76, 6.71, 40.22], [-4.01, 9.17, 40.03], [1.55, 5.98, 39.81], [-0.4, 7.08, 39.8], [-1.78, 6.08, 39.25], [-0.13, 1.67, 39.25], [-3.3, 3.49, 39.26], [1.38, 4.26, 39.26], [-4.78, 6.09, 39.12], [-6.33, 6.98, 39.12], [-1.74, 4.32, 38.68], [-0.18, 3.43, 38.69], [-4.72, 4.32, 38.55], [-6.38, 8.74, 38.55], [-3.21, 6.91, 38.54], [-7.89, 6.15, 38.54], [-5.0, 9.74, 38.0], [-3.04, 8.63, 37.99], [-2.21, 1.63, 37.76], [-2.23, 5.7, 37.6], [0.31, 2.05, 37.56], [-3.17, 4.07, 37.58], [1.27, 3.68, 37.58], [-4.03, 5.66, 37.48], [-7.09, 7.4, 37.46], [-6.34, 5.2, 36.84], [-4.79, 7.87, 36.82], [-5.57, 10.07, 36.29], [-2.44, 8.28, 36.33], [1.83, 4.69, 36.17], [-3.72, 3.02, 36.22], [-0.3, 1.05, 36.14], [-1.6, 6.71, 36.26], [-0.62, 4.42, 36.24], [-4.55, 5.95, 35.78], [-6.56, 7.1, 35.75], [-7.96, 6.09, 35.19], [-3.18, 6.92, 35.26], [-6.38, 8.79, 35.23], [-4.71, 4.27, 35.31], [1.34, 6.05, 35.05], [-0.15, 6.96, 35.12], [-4.81, 9.62, 34.72], [-3.25, 8.73, 34.74], [1.35, 4.26, 34.46], [-3.25, 3.45, 34.53], [-0.2, 1.59, 34.42], [-1.67, 6.13, 34.58], [-1.69, 4.3, 34.2], [-0.21, 3.39, 34.19], [-6.01, 6.52, 33.45], [-8.4, 5.62, 33.49], [-2.58, 7.46, 33.74], [-6.18, 9.31, 33.56], [-4.87, 3.73, 33.69], [2.06, 5.56, 33.37], [-0.98, 7.45, 33.59], [-1.99, 2.42, 32.66]], "largest_force_eV_per_A": 0.034}, "notes_on_the_results": {"warnings": ["The slab of BaBiO₃ carries a field, by which its levels are put 0.15 eV lower at the interface than in its middle. The values are less sure for that.", "BaBiO₃'s bare levels, and so the dipole, are those of its partly filled plane, and may be far from a real surface's. So may the line-up, where the crystals hardly bond.", "The slab of MgB₇ carries a field, by which its levels are put 0.26 eV higher at the interface than in its middle. The values are less sure for that.", "Alone, the slab of MgB₇ has states deep in its gap, as a face that isn't fully reconstructed does. Its bare levels, the dipole and the work may therefore be far from a real surface's, and so may the line-up where the crystals hardly bond.", "The joined cell has rearranged, moving an atom of O in BaBiO₃ by 2.2 Å, and another search could end elsewhere.", "The crystals have begun to react or mix, and the values include that. These atoms have lost at least half of their shortest bonds to their own crystal, and are bonded to the other: 4 O of BaBiO₃ (from Bi to B)."]}, "run_times": ["structure search with the learned potential PET-MAD and D3 (228 atoms): 822 s on 16 vCPUs (AMD EPYC).", "r²SCAN+rVV10 potentials and edges of a bulk crystal in our DFT code, 2 runs (10 to 32 atoms): 6 to 11 s each on 16 vCPUs (Intel Xeon).", "HSE06 band edges of a bulk crystal in our DFT code, 2 runs (10 to 32 atoms): 16 to 22 s each on 16 vCPUs (AMD EPYC, Intel Xeon).", "r²SCAN+rVV10 relaxation of a slab in our DFT code, 3 runs (100 to 228 atoms): 95 to 1,321 s each on 16 vCPUs (AMD EPYC, Intel Xeon).", "r²SCAN+rVV10 single point of a slab in our DFT code, 3 runs (100 to 228 atoms): 58 to 153 s each on 16 vCPUs (AMD EPYC, Intel Xeon)."]}